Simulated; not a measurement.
{"formula": "Pa2S3", "space_group": "Pnma", "property": "magnetic ordering temperature, exchange couplings and magnons", "method": {"name": "r²SCAN linear response, with a classical Monte Carlo", "program": "The DFT code and UppASD 6.0.2"}, "notes": ["The spins are turned slightly, with all the electrons free to relax, and the energy is mapped on E = −Σ J e·e over pairs of unit vectors, so a positive J favours parallel spins.", "The response is on a k-mesh of 256 points, with 212 empty bands and a smearing of 0.1 eV.", "The Curie–Weiss temperature is much rougher than an ordering temperature, and can have the wrong sign where couplings compete.", "An element's sites are numbered as they come in the structure.", "The remaining notes are on the crystal's structure and ground state.", "Few compounds of Pa have been made, so a missing competing phase is likelier than usual.", "A partly filled 5f shell has several states in r²SCAN, and a calculation can end in one that is up to 0.1 eV per atom above the lowest, with another gap and another ranking of the magnetic orders.", "r²SCAN puts the filled 5f levels of protactinium too high and the empty ones too low, which can close a gap.", "r²SCAN can give a metal moments that are too large, or that the real one lacks, and can choose the wrong order."], "caution": "The crystal's structure or ground state is in some doubt; see the notes after the results.", "structure": {"cell": {"a": 10.697, "b": 3.787, "c": 10.656}, "sites": [["Pa", "4c", 0.0159, 0.25, 0.1838], ["Pa", "4c", 0.1966, 0.25, 0.5094], ["S", "4c", 0.1229, 0.25, 0.9453], ["S", "4c", 0.2773, 0.25, 0.2074], ["S", "4c", 0.4493, 0.25, 0.8753]], "relaxed_in": "r²SCAN", "starting_structure": "a guess, made by putting other elements into another crystal's structure, and relaxing or resizing it with learned potentials"}, "values": {"neel_temperature_K": null}, "ground_state": {"method": "r²SCAN", "program": "dft", "energy_above_hull_meV_per_atom": 0, "magnetic_order": "antiferromagnetic"}, "notes_on_the_results": {"notes": ["Because of the f moments of Pa, none of the figures below is given as a value.", "In this calculation it is a metal. Its spins are Pa1 1.28 and Pa2 1.30 μB, with what they induce around them. Spin–orbit coupling is left out, and the functional describes the f moments of Pa badly, so what follows may be far from the truth.", "The chief couplings in meV, each with the first atom's number of such neighbours and how their spins lie: Pa1–Pa1 +40.3 (2 at 3.79 Å, parallel); Pa2–Pa2 +35.2 (2 at 3.79 Å, parallel); Pa1–Pa2 −9.4 (1 at 3.97 Å, opposed), −9.7 (1 at 3.99 Å, opposed), +19.4 (2 at 4.06 Å, parallel), +4.6 (2 at 4.41 Å, parallel). They are chosen by strength, number and nearness, and the strongest left out is Pa1–Pa1 +6.9 (2 at 5.53 Å, parallel).", "All of one atom's couplings add up to: Pa1 +143, Pa2 +119 meV. In such a sum each counts as positive where it favours this order. The model fades them out between 7 and 14 Å, and each sum is of the faded ones, though the chief couplings are given whole. In the model, parallel spins lie 19 meV per spin above this order, with the structure held.", "In the model this order is stable against every small turn, so no spiral, canting or other order lies lower.", "In a classical Monte Carlo (UppASD) it orders at 315 K, against 512 K in mean field. The Curie–Weiss temperature is +363 K.", "Magnons, by UppASD's linear spin-wave theory without anisotropy: their band is 388 meV wide, and long waves travel at 26 km/s in the fastest direction and 17 in the slowest. The higher magnons would be broadened by the electrons' spin flips.", "The remaining notes are on the crystal's structure and ground state.", "The ground state's moments on protactinium are the spins alone, without the orbital moments that spin–orbit coupling brings. The real moments on protactinium, and their order, may be quite different, or they may vanish.", "Spin–orbit coupling takes the ground state's density of states at the Fermi level from 0.52 to 0.87 per eV per atom. So large a change may come from a sharp peak, and is then unreliable."]}, "run_times": {"this_property": ["r²SCAN single point (20 atoms, 32 k-points, spin-polarised, light settings): 82 s on 4 vCPUs (Intel Xeon).", "r²SCAN single point with exchange couplings (20 atoms, 256 k-points, spin-polarised): 96 min on 32 vCPUs (Intel Xeon).", "UppASD, classical Heisenberg Monte Carlo temperature scan with the model's ground state and spin waves (8 spins and 856 couplings per cell, supercells of some thousands of spins): 27 s on 16 vCPUs (Intel Xeon).", "Together these used 51 vCPU-hours."]}}